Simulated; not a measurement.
{"formula": "FeTc2O8", "space_group": "C2/m", "property": "a calculation that gave no result", "of": {"calculation": "a sum over the Fermi surface"}, "method": {"name": "a sum over the Fermi surface, for the crystal as relaxed in r²SCAN+rVV10", "program": "dft"}, "notes": ["The remaining notes are on the crystal's structure and ground state.", "Without a U, r²SCAN+rVV10 can turn an insulating oxide or halide with moments into a metal.", "r²SCAN+rVV10 can give a metal moments that are too large, or that the real one lacks, and can choose the wrong order."], "caution": "The crystal's structure or ground state is in some doubt; see the notes after the results.", "structure": {"cell": {"a": 9.575, "b": 5.698, "c": 5.718, "beta": 90.49}, "sites": [["Fe", "2a", 0, 0, 0], ["Tc", "4i", 0.3252, 0, 0.2945], ["O", "4i", 0.1456, 0, 0.2502], ["O", "4i", 0.3564, 0, 0.5861], ["O", "8j", 0.1053, 0.2511, 0.8343]], "relaxed_in": "r²SCAN+rVV10", "starting_structure": "a guess, made by putting other elements into another crystal's structure, and relaxing or resizing it with learned potentials"}, "ground_state": {"method": "r²SCAN+rVV10", "program": "dft", "energy_above_hull_meV_per_atom": 0, "magnetic_order": "ferromagnetic", "kind_of_order_is_decided_in_this_method": false}, "notes_on_the_results": {"notes": ["The sums over the Fermi surface didn't settle. Its pockets are too small for the densest k-meshes that were used.", "The remaining notes are on the crystal's structure and ground state.", "The crystal's relaxation moved far from the starting structure.", "The crystal's relaxation began in space group P-3m1 with 11 atoms in the primitive cell, and didn't keep that symmetry.", "The magnetic order is undecided, since the lowest states are too close to rank with confidence.", "The ground state's Fermi level lies about 0.6 eV above a gap of about 1.3 eV, with 1 electron between them for every 11 atoms."]}, "run_times": {"this_calculation": ["r²SCAN+rVV10 single point with band energies, 37 runs (11 atoms, 588 k-points, spin-polarised): from 16 s (bands at 371 k-points) to 80 s (bands at 661 k-points) on 16 vCPUs, summing to 31 min.", "BoltzTraP2, band interpolation and Boltzmann transport, 4 runs (11 atoms, 3 bands): from 2 s (139 irreducible k-points) to 35 s (2,643 irreducible k-points) on 4 vCPUs (AMD EPYC), summing to 45 s.", "BoltzTraP2, band interpolation and Boltzmann transport, 2 runs (11 atoms, 3 bands): 2.4 min (7,811 irreducible k-points) and 15 min (15,937 irreducible k-points) on 32 vCPUs (AMD EPYC).", "Together these used 17 vCPU-hours."]}}